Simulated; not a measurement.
{"series": "Core-level shifts of the host's atoms around a guest on a site of Ga next to a vacancy of Zn in crystalline InGaZnO₄, with Ga and Zn ordered in rows", "what_changes": "the guest and the charge, and with them at times the shape or the kind of site", "about": "These values are gathered from the members' own records, and the series may have further members that aren't given here. A pair of members is compared in the methods that have both. The methods disagree on it if two put it in opposite orders, each by more than any stated margin, and it's otherwise too close to tell if one is within that margin. Signs are counted likewise. A percentage is null where the mean size is within the margin. Agreement between methods doesn't show that they're right.", "quantities": [{"quantity": "the O 1s shift of any O that is bonded to H, or else of the defect's own O, or else of the one whose bonds it changes most, or if our count of bonds finds none, of the one within 5.5 Å that has the largest initial-state shift, against its own site in the perfect crystal (or, if it's on none, the mean of the sites), in eV", "methods_and_checks": ["Each is a ΔSCF shift in VASP, with a whole core hole, on r²SCAN's structure in a cell of 168 sites, and is positive for a higher binding energy. A small v is a vacancy. This method missed its lab check: r²SCAN's shifts of hosts' atoms were a mean 56% off those measured for the same bonds at surfaces, at interfaces and in films, mostly too large at charged defects and too small at neutral ones, and its shifts of guests were 89% off. That of Si–H in silicon had the wrong sign, and no metal's line was checked."], "members": [{"member": "Al_Ga–v_Zn(-2)", "note": "The O is on or near a site of its own, 1.8 Å from the nearest part of the defect, and has 1 Al at 1.76 Å, 1 Ga at 1.83 Å and 1 Zn at 2.14 Å.", "r²SCAN": -1.48, "HSE06": -1.53, "PBEsol": -1.45}, {"member": "Si_Ga–v_Zn(-1)", "note": "The O is on or near a site of its own, 1.6 Å from the nearest part of the defect, and has 1 Si at 1.65 Å and 2 Zn at 2.00 to 2.04 Å. Another O shifts the other way, by -1.10 eV in r²SCAN.", "r²SCAN": 0.32, "HSE06": 0.33, "PBEsol": 0.23}, {"member": "Sn_Ga–v_Zn(-1)", "note": "The O is on or near a site of its own, 2.0 Å from the nearest part of the defect, and has 1 Ga at 1.85 Å, 1 Zn at 1.95 Å and 1 Sn at 2.04 Å.", "r²SCAN": -0.37, "HSE06": -0.36, "PBEsol": -0.39}], "agreement": {"margin": 0.1, "all methods": {"on_each_member's_sign": {"agree": 3, "disagree": 0}, "on_each_pair's_order": {"agree": 3, "disagree": 0}}, "HSE06 against r²SCAN": {"on_each_member's_sign": {"agree": 3, "disagree": 0}, "on_each_pair's_order": {"agree": 3, "disagree": 0}, "mean_difference": -0.01, "mean_absolute_difference_as_percent_of_the_mean_size": 3.2, "mean_absolute_difference_in_changes_between_members_as_percent_of_their_mean_size": 3.3}, "PBEsol against r²SCAN": {"on_each_member's_sign": {"agree": 3, "disagree": 0}, "on_each_pair's_order": {"agree": 3, "disagree": 0}, "mean_difference": -0.0267, "mean_absolute_difference_as_percent_of_the_mean_size": 6.5, "mean_absolute_difference_in_changes_between_members_as_percent_of_their_mean_size": 6.7}}}]}